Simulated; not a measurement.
{"formula": "Hf3Ir7Si4", "space_group": "C2/m", "property": "orbital make-up of the electronic states", "method": {"name": "r²SCAN, with Löwdin's projections of the states", "program": "our DFT code", "known_error": "In our tests on 61 crystals, our DFT code and VASP agreed within 0.05 eV on a centre and 1 point on a share nine times in ten, but another choice of orbitals often changes a share by 10 to 60% of itself, and typically moves a centre by 0.1 eV, or by 0.3 for an early metal's d and 0.7 for a metal's p."}, "notes": ["Our DFT code projects the states on free atoms' orbitals, made orthogonal by Löwdin's method, and our own script averages over energy, so counts and shares are approximate.", "A shell's centre is the mean energy of the middle 80% of its filled states, over all its element's atoms, and its marks are the means around their 10% and 90% points. Its count includes its share of the bonds, so a formally empty shell has one too.", "Energies are from the Fermi level, and states are counted down to −12 eV, or −17 for Hf 5d and Si 3p. A shell may have gaps between its marks, so its centre is a mean and needn't be a level. Weight in a distant band can pull a mark far out, and the centre too.", "Densities of states are of both spins, and are converged to about 5%, except beside narrow peaks and in dips. Those at the Fermi level are averaged over about 0.1 eV, so beside a steep edge they take in its tail.", "The rest of the states lies in shells that aren't named, such as most elements' outer s, or in no orbital, as between the atoms. Most metals' empty p shells aren't projected on, so their neighbours' counts and shares take in part of that weight.", "These states are calculated without spin–orbit coupling, which would split Hf 5d and Ir 5d."], "structure": {"cell": {"a": 14.631, "b": 3.904, "c": 8.933, "beta": 123.55}, "sites": [["Hf", "2a", 0, 0, 0], ["Hf", "4i", 0.3281, 0, 0.3338], ["Ir", "2c", 0, 0, 0.5], ["Ir", "4i", 0.1645, 0, 0.4287], ["Ir", "4i", 0.3048, 0, 0.957], ["Ir", "4i", 0.4932, 0, 0.7222], ["Si", "4i", 0.1132, 0, 0.8346], ["Si", "4i", 0.3324, 0, 0.7273]], "relaxed_in": "r²SCAN", "starting_structure": "a guess, made by putting other elements into another crystal's structure, and relaxing or resizing it with learned potentials"}, "values": {"filled_shells": {"Hf 5d": {"electrons_per_atom": 3.0, "centre_eV": -3.34, "lower_mark_eV": -7.7, "upper_mark_eV": -0.7}, "Ir 5d": {"electrons_per_atom": 8.0, "centre_eV": -3.72, "lower_mark_eV": -6.4, "upper_mark_eV": -1.4}, "Si 3p": {"electrons_per_atom": 2.9, "centre_eV": -4.97, "lower_mark_eV": -7.4, "upper_mark_eV": -1.5}}, "states_at_the_fermi_level_per_eV_per_atom": 0.37, "mean_states_per_eV_per_atom_in_ranges_from_the_fermi_level": {"−1.5 to 0 eV": 0.51, "−0.3 to 0 eV": 0.32, "0 to 0.3 eV": 0.37, "0 to 1.5 eV": 0.4}, "shares_at_the_fermi_level_percent": {"Ir 5d": 47, "Hf 5d": 28, "Si 3p": 13, "the rest": 12}, "states_at_the_fermi_level_per_eV_per_atom_of_its_element": {"Hf 5d": 0.48, "Ir 5d": 0.35, "Si 3p": 0.17}}, "ground_state": {"method": "r²SCAN", "program": "our DFT code", "energy_above_hull_meV_per_atom": 0, "magnetic_order": "none"}, "notes_on_the_results": {"notes": ["Within 1.5 eV of the Fermi level the density of states, per eV and atom and averaged over about 0.1 eV, is highest (0.87) at −1.40 eV. Within 1.5 eV of the Fermi level it is lowest (0.23) at +1.20 eV."]}, "run_times": {"this_property": ["Our DFT code, r²SCAN single point with density of states (14 atoms, 10×10×10 k-mesh, 18×18×18 k-mesh for the density of states): 3.8 min on 16 vCPUs (AMD EPYC)."]}}